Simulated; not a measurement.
{"property": "nucleation of a metal on a surface: a small cluster, flat against heaped", "metal": "Mg", "atoms": 3, "substrate": "Ru(0001), with a full layer of H in fcc hollows", "series": ["Mg clusters on Ru(0001), with a full layer of H in fcc hollows, by the number of atoms", "Clusters of 3 atoms on Ru(0001), with a full layer of H in fcc hollows, by the metal", "Clusters of 3 Mg atoms, by the substrate"], "slab": "The slab was cut from the bulk crystal, with 4 atomic layers. The lowest 2 are held at the bulk's places. Its cell has 80 atoms.", "method": "Plane-wave PAW DFT, with a dipole correction, a 3×3 k-mesh and 0.15 eV of Gaussian smearing, from which the energies are extrapolated to none. r²SCAN+rVV10 (cutoff 510 eV) chose the structures. RPBE (510 eV) and PBEsol (510 eV) relaxed those again wherever they give a value, with no wider search. All are on r²SCAN+rVV10's lattice. In the DFT code each final energy had a search for lower electronic states with collinear spins, which doesn't try every magnetic order. There is no spin–orbit, zero-point or thermal term, and no vibrations were calculated. The free atom is in each method's lowest state, which needn't be the real atom's.", "search": "The learned potentials PET-MAD-S v1.6.0 and PET-OMat-S v1.0.0 (with D3) and a third one relaxed 370 random, grown and altered starts, and any that split or came within 4.3 Å of its periodic image was dropped. r²SCAN+rVV10 at 450 eV on a 2×2 k-mesh shifted off Γ began to relax 12 of their low structures, and went on with 5, of which 4 had the full settings. A potential also chose some of the relaxations' steps, but every structure here ends on DFT's own forces (at most 0.06 eV/Å, or 0.08 in the other relaxed methods).", "definitions": "A cluster is heaped if an atom sits on top of others, or stands over 1.2 Å above one and clearly further from the slab, so an upright one counts. Any other is called flat, and can be tilted, puckered or even three-dimensional. Either may be a saddle. One under which a bond of the slab has parted counts apart, as reacted. Reactions, alloying and defects weren't searched for. But for their difference, the energies are of the lower of flat and heaped, and a positive binding is a gain.", "known_errors": "This method missed our own marks against measurements. In r²SCAN+rVV10, dimers' binding on metals had a median error of 47% (0.09 eV; always guessing the measured median gives 34%), too strong in 6 of 14, with the right sign in 10 of 11 changes over 0.1 eV. Lone atoms' binding, nearly all on metals, had a median error of 26% (0.53 eV; always guessing the measured median gives 15%), too strong in 21 of 26, with the right sign in 48 of 62 changes over 0.1 eV. Whether the flat cluster of six is the lower gave the observed wetting in 50 of 59 pairs, and wrongly said 'wets' in 9 and 'does not wet' in 0, while guessing that metals alone are wetted gets 50. No nitride, silica or passivated face was among these. A search of twice the effort from another seed, on 25 random pairs of this sort, ended over 0.1 eV lower for 8 of 129 structures and as much higher for 1 (by at most 1.2 eV, or 11% of that one's binding against free atoms). It found 6 forms that the first hadn't, and missed 3. With a denser mesh (and a metal one layer thicker) or a wider sheet, the binding per atom of 12 clusters of four against free atoms moved by at most 0.09 eV (2%). Heaped less flat moved by at most 0.11 eV (10% of its mean size), but for one case whose new search missed the lowest heap, by 2.0 eV.", "energies_eV": {"binding per atom, against lone adatoms": {"r²SCAN+rVV10": 0.24, "RPBE": 0.27, "PBEsol": 0.22}, "binding of the last atom, against a lone adatom": {"r²SCAN+rVV10": 0.54, "RPBE": 0.5, "PBEsol": 0.52}, "energy per atom over the bulk metal": {"r²SCAN+rVV10": -0.06, "RPBE": 0.17, "PBEsol": -0.04}, "binding per atom, against free atoms": {"r²SCAN+rVV10": 1.87, "RPBE": 1.16, "PBEsol": 1.76}}, "agreement_on_the_sign": {"binding per atom, against lone adatoms": "all 3 methods agree"}, "forms_not_found": {"heaped": "Of the heaped structures that r²SCAN+rVV10 followed, 3 became flat."}, "structures_in_r²SCAN+rVV10": {"surface_cell_ang": [[10.79, 0.0], [-5.39, 9.34]], "flat": {"shape": "planar", "raised_atoms": 0, "distances_between_neighbours_ang": [2.95, 2.95, 2.95], "each_atom's_nearest_in_the_slab_ang": ["H 2.04, H 2.04, H 2.20, Ru 2.74, Ru 2.87, Ru 2.87", "H 2.04, H 2.04, H 2.20, Ru 2.74, Ru 2.87, Ru 2.87", "H 2.04, H 2.04, H 2.20, Ru 2.74, Ru 2.87, Ru 2.87"], "heights_over_the_clean_slab's_highest_atom_but_H_ang": [2.37, 2.37, 2.37], "largest_move_of_a_slab_atom_but_H_ang": 0.06, "atoms'_Hirshfeld_moments_muB": [0.0, 0.0, 0.0], "moment_of_the_cell_muB": 0.0, "work_function_eV": 3.62, "binding_within_the_cluster_lifted_off_and_frozen_eV": 0.51, "binding_of_that_frozen_cluster_to_the_slab_eV": 5.11, "distance_to_its_periodic_image_ang": 7.8, "atoms_from_its_middle_ang": ["Mg 0.00 1.70 0.00", "Mg -1.47 -0.85 0.00", "Mg 1.47 -0.85 0.00"], "nearest_slab_atoms_ang": ["H 2.76 0.00 -1.33", "H 1.38 -2.39 -1.33", "H -1.37 -2.39 -1.34", "H -1.38 2.39 -1.34", "H 1.39 2.38 -1.34", "H -2.76 0.00 -1.34", "H 0.00 0.00 -1.39", "Ru -2.73 -1.57 -2.33", "Ru 2.73 -1.57 -2.33", "Ru 0.00 3.15 -2.33", "Ru 1.37 0.79 -2.35", "Ru 0.00 -1.58 -2.35", "Ru -1.37 0.79 -2.35", "H -4.02 -2.32 -1.30", "H 0.00 4.65 -1.30", "H 4.02 -2.32 -1.30"]}}, "lone_adatom": {"binding_against_the_free_atom_eV": {"r²SCAN+rVV10": 1.63, "RPBE": 0.89, "PBEsol": 1.54}, "in_r²SCAN+rVV10": {"each_atom's_nearest_in_the_slab_ang": ["H 2.02, H 2.02, H 2.02, Ru 2.71, Ru 2.71, Ru 2.71"], "heights_over_the_clean_slab's_highest_atom_but_H_ang": [2.22], "largest_move_of_a_slab_atom_but_H_ang": 0.05, "bader_charge_e": 1.32, "atoms'_Hirshfeld_moments_muB": [-0.2], "moment_of_the_cell_muB": -0.2, "work_function_eV": 3.98}}, "free_atom's_unpaired_electrons": {"r²SCAN+rVV10": 0.0, "RPBE": 0.0, "PBEsol": 0.0}, "bulk_metal_cohesive_energy_eV": {"r²SCAN+rVV10": 1.82, "RPBE": 1.33, "PBEsol": 1.72}, "clean_slab_in_r²SCAN+rVV10": {"work_function_eV": 5.06}, "other_runs": "Those of the lone adatom, the clean slab and the other references are in this pair's record of two atoms, and each smaller cluster's in its own.", "run_times": ["relaxations with a learned potential, and not DFT, 4 runs (83 atoms): 1 to 11 s each on one shared H100.", "search for a cluster's structures on the learned potential PET-MAD-S v1.6.0 (83 atoms): 256 s on 8 vCPUs (Intel Xeon).", "search for a cluster's structures on the learned potential PET-OMat-S v1.0.0 (83 atoms): 224 s on 8 vCPUs (Intel Xeon).", "r²SCAN+rVV10 points of a first look at a cluster, in the DFT code, 6 runs (83 atoms): 10 to 12 s each on one H100.", "r²SCAN+rVV10 points of a first look at a cluster (first steps chosen on PET-MAD-S v1.6.0, corrected to them), in the DFT code, 3 runs (83 atoms): 17 to 19 s each on one H100.", "r²SCAN+rVV10 points of a first look at a cluster (first steps chosen on PET-OMat-S v1.0.0, corrected to them), in the DFT code, 3 runs (83 atoms): 16 s each on one H100.", "r²SCAN+rVV10 points that relax a cluster, with the search for lower states (first steps chosen on PET-OMat-S v1.0.0, corrected to them), in the DFT code (83 atoms): 45 s on one H100.", "r²SCAN+rVV10 points that relax a cluster, with the search for lower states, in the DFT code, 3 runs (83 atoms): 42 to 125 s each on one H100.", "r²SCAN+rVV10 points that relax a cluster, with the search for lower states (first steps chosen on PET-MAD-S v1.6.0, corrected to them), in the DFT code (83 atoms): 114 s on one H100.", "RPBE points that relax a cluster, with the search for lower states, in the DFT code (83 atoms): 46 s on one H100.", "PBEsol points that relax a cluster, with the search for lower states, in the DFT code (83 atoms): 25 s on one H100.", "r²SCAN+rVV10 single points of a cluster lifted off its slab, with the search for lower states, in the DFT code (3 atoms): 14 s on one H100."]}